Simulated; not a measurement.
{"material": "P6/mmm YSi₂(10-10) on P2₁/m TiS₃(001)", "family": "metals on semiconductors and insulators", "design": {"substrate": "TiS3", "film": "YSi2 P6/mmm", "fit": 1}, "method": "One abrupt interface between two stoichiometric slabs in vacuum, at 0 K, with the film strained to the substrate. Indices are on the axes of each space group's standard setting. Each crystal was relaxed beforehand in r²SCAN+rVV10 in VASP. The learned potential PET-MAD ranked its faces and endings, and with D3 chose the arrangement, and but for magnetic metals and some other magnets set the film's thinning and inner displacements and each slab's far face, which DFT holds as they are. r²SCAN+rVV10 in our DFT code (PAW, 480 eV, dipole correction) relaxed up to 6 Å on each side of the interface, and the same atoms of each slab alone, for up to three pairs of endings. The values are those of the pair with the highest work of separation less the cost of its two cuts, which is the potential's less what the bare slabs gain in DFT. Band edges are those of the unstrained bulk crystals in HSE06, plus any spin–orbit shift from r²SCAN in VASP, lined up by the atoms' potentials in each slab's middle, and followed to the interface along any field there.", "check_against_measurements": {"summary": "The barriers were compared with published measurements on 249 pairs, whatever face was measured and with a pair's two barriers related by its measured gap, and were 0.45 eV off for electrons and 0.53 for holes (root mean square), with the largest misses on wide gaps. Their differences between two substrates under one metal beat predicting none, though for electrons only narrowly without the gaps of over 5 eV, but those between two metals on one substrate didn't: they were 0.44 eV off against 0.38, though 70% of those measured at 0.2 eV or more had the right sign. The works were compared with those of 62 pairs, mostly from liquid drops on ceramics or glass and then raised by 28% (the median by which the solid metals' calculated surface energies exceed their liquids' measured surface tensions), and were 0.76 J/m² too high on average, most of all on nitrides, SiC and diamond, and their differences were worse than predicting none (1.04 against 0.54 J/m²). The dipole is unchecked. Where two metals' barriers were calculated to differ by 0.65 eV or more, the measured difference was typically a third of that, so a ranking of metals is the calculation's, and may not hold in real contacts. The 25 electron barriers that were calculated at 0.6 eV or less, with 1.5 eV or more for holes, were 0.5 eV too low on average. About a fifth of the library was added after this comparison: most of its magnets, ordered alloys and semimetals, every crystal of over 24 atoms, and those with Pr, Nd or a noble gas. Eleven electron barriers with those metals, seven of them Cr's, were then 0.77 eV off, or 0.43 without Cr on BN, which was 2.2 eV too low. Three more were stopped unfinished.", "properties": {"electron barrier": {"bar": "missed, with an error in a change of substrate of 0.63 eV, against a bar of 0.40 and 1.31 for predicting no change", "least_change_taken_as_resolved": "0.65 eV"}, "hole barrier": {"bar": "missed, with an error in a change of substrate of 0.80 eV, against a bar of 0.40 and 1.71 for predicting no change", "least_change_taken_as_resolved": "0.8 eV"}}, "failed": {"a barrier's change between two metals on one substrate": "an error of 0.44 eV, against a bar of 0.40 and 0.38 for predicting no change", "work of separation": "an error in a change of 1.04 J/m², against a bar of 0.45 and 0.54 for predicting no change"}}, "known_limit": "Against measurements of liquid metals on crystals with a gap, this method's works of separation did worse than predicting no change. They are those of ideal, clean faces, and can be many times the measured ones, above all on diamond, SiC and nitrides.", "warnings": ["Nothing tests how far the two crystals would react in time, or whether this interface could be grown. Other faces, endings or oxygen contents can give very different values."], "caution": "Some of these results are doubtful; see the notes after them.", "substrate": {"formula": "TiS3", "space_group": "P2_1/m", "lattice_lengths_A": [4.988, 3.403, 8.81], "face": "(001)", "cells_in_the_ending": 1, "outer_planes_before_relaxing": "S₂, Ti at 1.5 Å, S at 2.4 Å", "on_the_relaxed_bare_face": "each element's outermost atom lies at a depth of 0.0 Å for S and 1.5 Å for Ti", "hse06_gap_eV": 1.09, "r2scan_rvv10_gap_without_spin_orbit_coupling_eV": 0.49, "spin_orbit_coupling_included": false, "bare_ionisation_energy_eV": 5.85, "bare_electron_affinity_eV": 4.76}, "film": {"formula": "YSi2", "space_group": "P6/mmm", "lattice_lengths_A": [4.067, 4.067, 3.975], "face": "(10-10)", "cells_in_the_ending": 1, "outer_planes_before_relaxing": "Si, Y at 1.2 Å, Si at 2.3 Å", "on_the_relaxed_bare_face": "each element's outermost atom lies at a depth of 0.0 Å for Si and 1.1 Å for Y", "note": "The lattice lengths are the unstrained crystal's, and the bare levels the strained film's.", "bare_work_function_eV": 4.7}, "fit": "6 cells of YSi₂(10-10) on 6 of TiS₃(001), with [1-210] along [1-20], in 101.8 Å² and 216 atoms; the film is strained by +4.6% and +0.4% in the plane and −2.6% along its normal", "values": {"electron_barrier_eV": 0.27, "hole_barrier_eV": 0.82, "work_of_separation_J_per_m2": 0.33, "shortest_distance_across_A": 3.07, "interface_dipole_eV": -0.33}, "standard_errors": {"electron_barrier_eV": 0.2, "hole_barrier_eV": 0.2, "interface_dipole_eV": 0.2}, "definitions": {"electron_barrier_eV": "The substrate's conduction edge less the Fermi level.", "hole_barrier_eV": "The Fermi level less the substrate's valence edge.", "work_of_separation_J_per_m2": "The energy to part the interface into two relaxed slabs, with the film still strained.", "shortest_distance_across_A": "The shortest distance between an atom of the substrate and one of the film.", "interface_dipole_eV": "How far joining raises the film's levels against the substrate's, from where a common vacuum level puts them.", "standard_errors": "Rough allowances for tied endings, a field in a slab, charge in r²SCAN's bands or a semimetal's gap on the k-mesh. They aren't statistical, and leave out the method's own error."}, "search": ["the learned potential PET-MAD, with D3's dispersion, relaxed 32 placings, and has a work of separation of 0.41 J/m² for this one", "TiS₃ ends, before relaxing and in one cell of its face, in S₂, Ti at 1.5 Å, S at 2.4 Å", "YSi₂ ends, before relaxing and in one cell of its face, in Si, Y at 1.2 Å, Si at 2.3 Å"], "other_endings": [], "bonding": "shortest distance across 3.07 Å (Si–S, the film's atom first); contacts within 1.17 times their covalent radii and 0.7 Å of both atoms' shortest: none", "structure": {"cell_A": [[6.806, 4.988, 0.0], [-6.806, 9.976, 0.0], [0.0, 0.0, 51.84]], "symbols": "S S Ti S S Ti S S S S Ti S S Ti S S S S Ti S S Ti S S S S Ti S S Ti S S S S Ti S S Ti S S S S Ti S S Ti S S S S Ti S S Ti S S S S Ti S S Ti S S S S Ti S S Ti S S S S Ti S S Ti S S S S Ti S S Ti S S S S Ti S S Ti S S S S Ti S S Ti S S S S Ti S S Ti S S S S Ti S S Ti S S S S Ti S S Ti S S S S Ti S S Ti S S S S Ti S S Ti S S Si Y Si Si Y Si Si Y Si Si Y Si Si Y Si Si Y Si Si Y Si Si Y Si Si Y Si Si Y Si Si Y Si Si Y Si Si Y Si Si Y Si Si Y Si Si Y Si Si Y Si Si Y Si Si Y Si Si Y Si Si Y Si Si Y Si Si Y Si Si Y Si", "substrate_atoms": 144, "positions_from_the_learned_potential_A": [[-2.55, 9.86, 6.66], [-2.56, 6.91, 6.66], [-0.85, 5.89, 8.16], [-0.85, 8.39, 9.06], [-2.55, 5.89, 9.92], [-2.55, 8.38, 10.82], [-0.85, 7.36, 12.31], [-0.85, 9.39, 12.34], [-2.55, 6.02, 15.37], [-2.55, 8.05, 15.4], [-0.85, 7.02, 16.89], [-0.85, 9.52, 17.78], [-2.55, 7.02, 18.66], [-2.55, 9.52, 19.56], [-0.85, 8.49, 21.05], [-0.85, 5.53, 21.07], [-2.55, 7.16, 24.11], [-2.55, 9.18, 24.13], [-0.85, 8.16, 25.62], [-0.84, 5.65, 26.52], [-2.55, 8.15, 27.38], [-2.55, 5.65, 28.28], [-0.85, 9.68, 29.8], [-0.87, 6.74, 29.71], [4.26, 4.88, 6.66], [-2.56, 11.9, 6.66], [-0.85, 10.88, 8.16], [-0.85, 13.37, 9.06], [-2.55, 10.88, 9.92], [4.25, 3.39, 10.82], [-0.85, 12.34, 12.31], [5.96, 4.4, 12.34], [-2.55, 11.01, 15.37], [-2.55, 13.04, 15.4], [-0.85, 12.01, 16.89], [5.96, 4.53, 17.78], [-2.55, 12.01, 18.66], [4.25, 4.53, 19.56], [-0.85, 13.48, 21.05], [-0.85, 10.52, 21.07], [-2.55, 12.14, 24.11], [4.25, 4.2, 24.13], [-0.85, 13.15, 25.62], [-0.86, 10.65, 26.51], [4.25, 3.17, 27.39], [-2.55, 10.67, 28.28], [5.95, 4.69, 29.87], [-0.84, 11.71, 29.73], [0.86, 4.88, 6.66], [0.84, 1.92, 6.66], [-4.25, 10.88, 8.16], [2.55, 3.4, 9.06], [0.85, 0.9, 9.92], [0.85, 3.39, 10.82], [2.55, 2.37, 12.31], [2.55, 4.4, 12.34], [0.85, 1.03, 15.37], [0.85, 3.06, 15.4], [2.55, 2.03, 16.89], [2.55, 4.53, 17.78], [0.85, 2.03, 18.66], [0.85, 4.53, 19.56], [2.55, 3.51, 21.05], [-4.25, 10.52, 21.07], [0.85, 2.17, 24.11], [0.85, 4.2, 24.13], [2.55, 3.17, 25.62], [-4.25, 10.66, 26.52], [0.85, 3.17, 27.4], [0.86, 0.67, 28.29], [2.56, 4.6, 29.71], [-4.28, 11.6, 29.93], [0.86, 9.86, 6.66], [0.84, 6.91, 6.66], [2.55, 5.89, 8.16], [2.55, 8.39, 9.06], [0.85, 5.89, 9.92], [0.85, 8.38, 10.82], [2.55, 7.36, 12.31], [2.55, 9.39, 12.34], [0.85, 6.02, 15.37], [0.85, 8.05, 15.4], [2.55, 7.02, 16.89], [2.55, 9.52, 17.78], [0.85, 7.02, 18.66], [0.85, 9.52, 19.56], [2.55, 8.49, 21.05], [2.55, 5.53, 21.07], [0.85, 7.16, 24.11], [0.85, 9.18, 24.13], [2.55, 8.16, 25.62], [2.55, 5.67, 26.52], [0.85, 8.16, 27.38], [0.85, 5.67, 28.28], [2.55, 9.59, 29.72], [2.57, 6.64, 29.86], [-5.95, 9.86, 6.66], [0.84, 11.9, 6.66], [2.55, 10.88, 8.16], [-4.25, 8.39, 9.06], [0.85, 10.88, 9.92], [0.85, 13.37, 10.82], [-4.25, 7.36, 12.31], [-4.25, 9.39, 12.34], [0.85, 11.01, 15.37], [0.85, 13.04, 15.4], [-4.25, 7.02, 16.89], [-4.25, 9.52, 17.78], [0.85, 12.01, 18.66], [-5.96, 9.52, 19.56], [-4.25, 8.49, 21.05], [2.55, 10.52, 21.07], [0.85, 12.14, 24.11], [-5.96, 9.18, 24.13], [-4.25, 8.16, 25.62], [2.56, 10.66, 26.51], [0.85, 13.14, 27.38], [0.86, 10.65, 28.26], [-4.23, 9.57, 29.7], [-4.25, 6.63, 29.8], [-2.55, 4.88, 6.66], [4.25, 6.91, 6.66], [5.96, 5.89, 8.16], [-0.85, 3.4, 9.06], [4.25, 5.89, 9.92], [4.25, 8.38, 10.82], [-0.85, 2.37, 12.31], [-0.85, 4.4, 12.34], [4.25, 6.02, 15.37], [4.25, 8.05, 15.4], [-0.85, 2.03, 16.89], [-0.85, 4.53, 17.78], [4.25, 7.02, 18.66], [-2.55, 4.53, 19.56], [-0.85, 3.51, 21.05], [5.96, 5.53, 21.07], [4.25, 7.16, 24.11], [-2.55, 4.2, 24.13], [-0.85, 3.17, 25.62], [5.96, 5.66, 26.52], [4.26, 8.15, 27.39], [4.26, 5.66, 28.27], [-0.81, 4.71, 29.91], [-0.86, 1.73, 29.71], [0.93, 3.15, 45.18], [-6.44, 10.22, 44.12], [4.33, 5.66, 42.91], [-0.77, 1.91, 41.77], [-1.34, 13.97, 40.58], [-0.77, 1.92, 39.46], [0.93, 3.16, 38.36], [-6.45, 10.23, 37.22], [4.33, 5.65, 36.04], [-0.77, 1.92, 34.92], [5.48, 4.03, 33.64], [-0.78, 1.92, 32.62], [4.33, 5.65, 45.18], [-3.04, 12.72, 44.12], [0.93, 3.16, 42.91], [2.63, 4.4, 41.77], [-4.75, 11.47, 40.58], [2.63, 4.41, 39.46], [4.33, 5.66, 38.36], [-3.05, 12.72, 37.22], [0.93, 3.16, 36.04], [2.63, 4.4, 34.92], [2.08, 1.53, 33.61], [2.64, 4.4, 32.62], [-1.34, 6.48, 45.18], [-1.9, 3.57, 44.12], [2.06, 8.98, 42.91], [-3.04, 5.23, 41.77], [3.19, 7.32, 40.58], [-3.04, 5.24, 39.46], [-1.34, 6.49, 38.36], [-1.91, 3.57, 37.22], [2.06, 8.96, 36.05], [-3.03, 5.23, 34.94], [3.19, 7.29, 33.66], [-3.06, 5.23, 32.67], [2.07, 8.97, 45.18], [1.5, 6.07, 44.12], [-1.34, 6.49, 42.91], [0.36, 7.73, 41.77], [-0.21, 4.82, 40.58], [0.36, 7.74, 39.46], [2.06, 8.98, 38.36], [1.5, 6.07, 37.22], [-1.34, 6.48, 36.05], [0.37, 7.72, 34.92], [-0.22, 4.8, 33.64], [0.35, 7.72, 32.65], [-3.61, 9.8, 45.18], [-4.17, 6.9, 44.12], [-0.21, 12.31, 42.91], [-5.31, 8.56, 41.77], [0.93, 10.64, 40.58], [-5.31, 8.57, 39.46], [-3.61, 9.81, 38.36], [-4.18, 6.9, 37.22], [-0.21, 12.31, 36.05], [-5.32, 8.57, 34.92], [0.93, 10.64, 33.72], [-5.28, 8.56, 32.64], [-0.2, 12.3, 45.18], [-0.77, 9.39, 44.12], [-3.61, 9.81, 42.91], [-1.91, 11.05, 41.77], [-2.48, 8.15, 40.58], [-1.91, 11.06, 39.46], [-0.21, 12.31, 38.36], [-0.78, 9.4, 37.22], [-3.62, 9.82, 36.05], [-1.93, 11.07, 34.93], [-2.47, 8.15, 33.71], [-1.87, 11.06, 32.66]], "relaxed_positions_A": [[-2.55, 9.86, 6.66], [-2.56, 6.91, 6.66], [-0.85, 5.89, 8.16], [-0.85, 8.39, 9.06], [-2.55, 5.89, 9.92], [-2.55, 8.38, 10.82], [-0.85, 7.36, 12.31], [-0.85, 9.39, 12.34], [-2.55, 6.02, 15.37], [-2.55, 8.05, 15.4], [-0.85, 7.02, 16.89], [-0.85, 9.52, 17.78], [-2.55, 7.02, 18.66], [-2.55, 9.52, 19.56], [-0.85, 8.49, 21.05], [-0.85, 5.53, 21.07], [-2.55, 7.16, 24.11], [-2.55, 9.18, 24.13], [-0.85, 8.16, 25.62], [-0.85, 5.65, 26.52], [-2.55, 8.16, 27.39], [-2.56, 5.65, 28.28], [-0.85, 9.68, 29.79], [-0.88, 6.74, 29.71], [4.26, 4.88, 6.66], [-2.56, 11.9, 6.66], [-0.85, 10.88, 8.16], [-0.85, 13.37, 9.06], [-2.55, 10.88, 9.92], [4.25, 3.39, 10.82], [-0.85, 12.34, 12.31], [5.96, 4.4, 12.34], [-2.55, 11.01, 15.37], [-2.55, 13.04, 15.4], [-0.85, 12.01, 16.89], [5.96, 4.53, 17.78], [-2.55, 12.01, 18.66], [4.25, 4.53, 19.56], [-0.85, 13.48, 21.05], [-0.85, 10.52, 21.07], [-2.55, 12.14, 24.11], [4.25, 4.2, 24.13], [-0.85, 13.15, 25.62], [-0.86, 10.65, 26.5], [4.25, 3.17, 27.4], [-2.55, 10.67, 28.28], [5.94, 4.7, 29.89], [-0.84, 11.71, 29.72], [0.86, 4.88, 6.66], [0.84, 1.92, 6.66], [-4.25, 10.88, 8.16], [2.55, 3.4, 9.06], [0.85, 0.9, 9.92], [0.85, 3.39, 10.82], [2.55, 2.37, 12.31], [2.55, 4.4, 12.34], [0.85, 1.03, 15.37], [0.85, 3.06, 15.4], [2.55, 2.03, 16.89], [2.55, 4.53, 17.78], [0.85, 2.03, 18.66], [0.85, 4.53, 19.56], [2.55, 3.51, 21.05], [-4.25, 10.52, 21.07], [0.85, 2.17, 24.11], [0.85, 4.2, 24.13], [2.55, 3.17, 25.62], [-4.26, 10.67, 26.52], [0.85, 3.17, 27.4], [0.85, 0.67, 28.29], [2.56, 4.6, 29.69], [-4.29, 11.6, 29.93], [0.86, 9.86, 6.66], [0.84, 6.91, 6.66], [2.55, 5.89, 8.16], [2.55, 8.39, 9.06], [0.85, 5.89, 9.92], [0.85, 8.38, 10.82], [2.55, 7.36, 12.31], [2.55, 9.39, 12.34], [0.85, 6.02, 15.37], [0.85, 8.05, 15.4], [2.55, 7.02, 16.89], [2.55, 9.52, 17.78], [0.85, 7.02, 18.66], [0.85, 9.52, 19.56], [2.55, 8.49, 21.05], [2.55, 5.53, 21.07], [0.85, 7.16, 24.11], [0.85, 9.18, 24.13], [2.55, 8.16, 25.62], [2.55, 5.68, 26.51], [0.85, 8.16, 27.39], [0.85, 5.68, 28.29], [2.55, 9.59, 29.73], [2.57, 6.63, 29.88], [-5.95, 9.86, 6.66], [0.84, 11.9, 6.66], [2.55, 10.88, 8.16], [-4.25, 8.39, 9.06], [0.85, 10.88, 9.92], [0.85, 13.37, 10.82], [-4.25, 7.36, 12.31], [-4.25, 9.39, 12.34], [0.85, 11.01, 15.37], [0.85, 13.04, 15.4], [-4.25, 7.02, 16.89], [-4.25, 9.52, 17.78], [0.85, 12.01, 18.66], [-5.96, 9.52, 19.56], [-4.25, 8.49, 21.05], [2.55, 10.52, 21.07], [0.85, 12.14, 24.11], [-5.96, 9.18, 24.13], [-4.25, 8.16, 25.62], [2.56, 10.66, 26.5], [0.85, 13.15, 27.39], [0.85, 10.65, 28.26], [-4.22, 9.58, 29.7], [-4.26, 6.64, 29.8], [-2.55, 4.88, 6.66], [4.25, 6.91, 6.66], [5.96, 5.89, 8.16], [-0.85, 3.4, 9.06], [4.25, 5.89, 9.92], [4.25, 8.38, 10.82], [-0.85, 2.37, 12.31], [-0.85, 4.4, 12.34], [4.25, 6.02, 15.37], [4.25, 8.05, 15.4], [-0.85, 2.03, 16.89], [-0.85, 4.53, 17.78], [4.25, 7.02, 18.66], [-2.55, 4.53, 19.56], [-0.85, 3.51, 21.05], [5.96, 5.53, 21.07], [4.25, 7.16, 24.11], [-2.55, 4.2, 24.13], [-0.85, 3.17, 25.62], [5.96, 5.65, 26.52], [4.25, 8.16, 27.4], [4.25, 5.66, 28.28], [-0.81, 4.71, 29.91], [-0.86, 1.74, 29.69], [0.93, 3.15, 45.2], [-6.44, 10.22, 44.14], [4.33, 5.66, 42.93], [-0.77, 1.91, 41.79], [-1.34, 13.97, 40.6], [-0.77, 1.92, 39.48], [0.93, 3.16, 38.38], [-6.44, 10.23, 37.27], [4.33, 5.66, 36.08], [-0.77, 1.91, 35.02], [5.47, 4.01, 33.74], [-0.78, 1.94, 32.75], [4.33, 5.65, 45.2], [-3.04, 12.72, 44.14], [0.93, 3.17, 42.93], [2.63, 4.4, 41.79], [-4.75, 11.47, 40.6], [2.63, 4.41, 39.48], [4.33, 5.66, 38.38], [-3.04, 12.73, 37.28], [0.93, 3.16, 36.08], [2.63, 4.41, 35.02], [2.06, 1.51, 33.74], [2.63, 4.4, 32.75], [-1.34, 6.48, 45.2], [-1.91, 3.57, 44.14], [2.06, 8.98, 42.93], [-3.04, 5.23, 41.79], [3.19, 7.32, 40.6], [-3.04, 5.24, 39.48], [-1.34, 6.49, 38.38], [-1.91, 3.57, 37.28], [2.06, 8.97, 36.09], [-3.04, 5.24, 35.03], [3.19, 7.3, 33.75], [-3.05, 5.24, 32.77], [2.06, 8.97, 45.2], [1.5, 6.07, 44.14], [-1.34, 6.49, 42.93], [0.36, 7.73, 41.79], [-0.21, 4.82, 40.6], [0.36, 7.74, 39.48], [2.06, 8.98, 38.38], [1.49, 6.07, 37.27], [-1.34, 6.49, 36.08], [0.36, 7.73, 35.01], [-0.21, 4.82, 33.75], [0.35, 7.75, 32.74], [-3.61, 9.8, 45.2], [-4.17, 6.9, 44.14], [-0.21, 12.31, 42.93], [-5.31, 8.56, 41.79], [0.92, 10.64, 40.6], [-5.31, 8.57, 39.48], [-3.61, 9.81, 38.38], [-4.18, 6.91, 37.28], [-0.21, 12.32, 36.09], [-5.32, 8.57, 35.01], [0.93, 10.64, 33.82], [-5.31, 8.55, 32.74], [-0.2, 12.3, 45.2], [-0.77, 9.39, 44.14], [-3.61, 9.82, 42.93], [-1.91, 11.05, 41.79], [-2.48, 8.15, 40.6], [-1.91, 11.06, 39.48], [-0.21, 12.31, 38.38], [-0.78, 9.4, 37.28], [-3.62, 9.82, 36.08], [-1.91, 11.06, 35.03], [-2.48, 8.15, 33.79], [-1.91, 11.06, 32.77]], "largest_force_eV_per_A": 0.041}, "notes_on_the_results": {"warnings": ["The Fermi level has reached r²SCAN's own conduction band, whose carriers hold it back, so the barriers are less sure. The edges are read just behind the relaxed atoms."]}, "run_times": ["structure search with the learned potential PET-MAD and D3 (216 atoms): 238 s on 16 vCPUs (AMD EPYC).", "r²SCAN+rVV10 potentials and edges of a bulk crystal in our DFT code (8 atoms): 4 s on 16 vCPUs (AMD EPYC).", "HSE06 band edges of a bulk crystal in our DFT code (8 atoms): 6 s on 16 vCPUs (AMD EPYC).", "r²SCAN+rVV10 relaxation of a slab in our DFT code, 3 runs (72 to 216 atoms): 96 to 638 s each on 16 vCPUs (AMD EPYC).", "r²SCAN+rVV10 single point of a slab in our DFT code (216 atoms): 220 s on 60 vCPUs (Intel Xeon).", "r²SCAN+rVV10 single point of a slab in our DFT code, 2 runs (72 to 144 atoms): 61 to 221 s each on 16 vCPUs (AMD EPYC, Intel Xeon)."]}